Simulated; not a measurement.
{"formula": "V2Te", "space_group": "P4/nmm", "property": "plasma frequency and Fermi velocity", "method": {"name": "r²SCAN+rVV10", "program": "The DFT code and BoltzTraP2 26.3.1", "known_error": "In our tests on 28 metals, its plasma frequencies missed the measured ones by 13% in the median and were mostly too high, most of all in the magnets Fe and FeSn, at 1.7 and 2.6 times the measured."}, "notes": ["BoltzTraP2 interpolated the bands from 242 irreducible k-points. The sums over the Fermi surface are at 300 K, without spin–orbit coupling. The plasma frequency is Drude's, unscreened. All electrons are taken to have one mean free path λ, which isn't calculated. Correlations that make electrons heavier are left out.", "These are the figures of the magnetic order that is given, and can change much with that order.", "The remaining notes are on the crystal's structure and ground state.", "r²SCAN+rVV10 can give a metal moments that are too large, or that the real one lacks, and can choose the wrong order."], "caution": "The crystal's structure or ground state is in some doubt; see the notes after the results.", "values": {"plasma_frequency_eV": 2.46, "rms_fermi_velocity_1e5_m_per_s": 2.7, "resistivity_times_mean_free_path_1e-16_ohm_m2": 24.2, "lowest_plasma_frequency_eV": 0.6, "highest_plasma_frequency_eV": 2.98, "resistivity_times_mean_free_path_along_best_axis_1e-16_ohm_m2": 16.7, "resistivity_times_mean_free_path_along_worst_axis_1e-16_ohm_m2": 255}, "structure": {"origin_choice": 2, "cell": {"a": 3.237, "c": 10.495}, "sites": [["V", "2c", 0.25, 0.25, 0.0676], ["V", "2c", 0.25, 0.25, 0.8073], ["Te", "2c", 0.25, 0.25, 0.3388]], "relaxed_in": "r²SCAN+rVV10", "starting_structure": "a guess, made by putting other elements into a structure that a learned potential had relaxed, and scaling its cell"}, "ground_state": {"method": "r²SCAN+rVV10", "program": "dft", "energy_above_hull_meV_per_atom": 221, "magnetic_order": "antiferromagnetic", "kind_of_order_is_decided_in_this_method": false}, "notes_on_the_results": {"notes": ["The plasma frequency is 2.98 eV in the ab plane and 0.60 along c, with a root mean square of 2.46.", "The resistivity times λ is 16.7 × 10⁻¹⁶ Ω m² in the ab plane and 255 along c, with a harmonic mean of 24.2.", "The remaining notes are on the crystal's structure and ground state.", "The magnetic order is undecided, since the lowest states are too close to rank with confidence."]}, "run_times": {"this_property": ["r²SCAN+rVV10 single point with band energies, 5 runs (12 atoms, 512 k-points, spin-polarised): from 18 s (bands at 56 k-points) to 45 s (bands at 320 k-points) on 16 vCPUs (AMD EPYC), summing to 2.7 min.", "BoltzTraP2, band interpolation and Boltzmann transport, 3 runs (12 atoms, 24 bands): from 5 s (108 irreducible k-points) to 6 s (242 irreducible k-points) on 4 vCPUs (AMD EPYC), summing to 17 s.", "Together these used 44 vCPU-minutes."]}}